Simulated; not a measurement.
{"property": "local vibrational modes of a defect", "host": "rutile GeO₂", "formula": "GeO2", "defect": "Si on a site of Ge paired with a vacancy of Ge", "symbol": "Si_Ge–v_Ge", "charge": "-2", "space_group_of_the_host": "P4_2/mnm", "series": ["Local modes of Si on a site of Ge paired with another defect, in rutile GeO₂", "Local modes of Si_Ge–v_Ge in rutile GeO₂, by charge", "Local modes of Si_Ge–v_Ge(-2) across hosts"], "method": "Every value is calculated by DFT, and not measured, in the plane-wave PAW program VASP 6.6.1, and is in the meta-GGA r²SCAN unless it's under another method's name. The cell has 84 sites, on the lattice of r²SCAN in our DFT code, with one mean-value k-point, a cutoff of 500 eV and the PAW files Ge_d, O_GW_new and Si. Its charge has a uniform background, and its forces no correction for that. Each run began with a rough one in PBEsol, from neutral atoms, whose mismatch in charge can set off a BRMIX warning there. The form and spin that it starts from were the lowest at this charge in HSE06, in a search of many sites, shapes and spins in our DFT code, on an earlier build, in which this charge is stable for some Fermi levels. That leaves out states whose carrier spreads into the host's bands. Such a search misses a lower form in about 4% of cases. r²SCAN relaxed that start, and moved the light atom (Si#1) by ±0.02 Å along three axes. The other force constants began as the perfect supercell's in r²SCAN, with guessed springs for new bonds. Those that a local mode needs were then calculated, by further moves along it, until at least 95% of it lay along calculated moves. That analysis is by our own code. To compare methods, the screened hybrid HSE06 and the GGAs PBEsol and RPBE were each set to relax the defect in that cell, and to move one light atom there along its stiffest axis. All keep that one lattice. Each method's own would change its values. There is no dispersion term, spin–orbit coupling, temperature or zero-point expansion of the lattice.", "lab_check": "For modes of heavier atoms, r²SCAN passed a check against 45 measured lines in semiconductors, with none in an oxide. It found no mode for one. Its harmonic values of the rest were 2.0% off on average and 9% at worst, and its changes between defects in one host were 8% off, with the right sign in 269 of the 270 that were over 3%. HSE06 was about 2% off, and PBEsol and RPBE 3 to 4% too low. Over both H and heavier atoms, 45 isotope shifts were 4.6% off. Most of the measured lines were read in abstracts, reviews and tables, and no mode in a gap of the host's bands was among them.", "known_error": "In 95 defects in oxides, nitrides and other crystals with wide gaps, a cell of about twice this size changed local modes by 0.5% on average and 2.6% at most, but for one that relaxed otherwise. A 2×2×2 k-mesh changed those of about 120 defects by 0.2% on average and 3% at most. Harder PAW files at 950 eV changed 115 defects' modes by 0.5% on average and 7% at most. Moving every atom changed three defects' by at most 0.2%. A mode near a band's edge can count as local in one cell and not in another, and one can be missed if it's weakly localised, above all in a gap, or if it lies mostly on a displaced neighbour. Under 1,000 cm⁻¹ HSE06's values, which come from its forces, are now and then rough. ", "definitions": "A local mode here lies outside the perfect crystal's phonon bands (over 1% above their top, or in a gap and 2.5% clear of them), and has at least 30% of its kinetic energy on the light atoms and their neighbours. The defect's other atoms may have modes of their own, which are given apart, and only where they were calculated and lie over 2% above the bands. The point group is that of the atoms within about 3 Å of the defect, to 0.05 Å. Modes that it makes degenerate are given as one, at their mean, since the cell's shape and its k-points can split them, and can lower the point group too. Wavenumbers are harmonic unless they're called anharmonic, and are for each element's commonest isotope. Whether a mode shows in infrared absorption or Raman scattering isn't calculated. A light atom's force constants and own wavenumbers are with every other atom held, along its three principal axes, and aren't lines of a spectrum. Its quartiles are those of the wavenumbers among which its kinetic energy along that axis is shared once all atoms move. Inside the host's bands these are rough, since they rest mostly on the perfect crystal's force constants, and are no sharp lines. A small v is a vacancy.", "notes": ["The perfect host's force constants were calculated with the PAW file Ge_d_GW in place of Ge_d.", "In the search this charge was stable over less than 0.15 eV of Fermi levels in HSE06, so it may not occur in equilibrium.", "PBEsol has no values, as its electrons didn't keep one state with a gap."], "structure_in_r²SCAN": {"shape": "One Si lies on a 6-fold site of Ge, with 6 O at 1.76 to 1.81 Å. A 6-fold site of Ge is empty, 3.49 Å from the Si.", "point_group": "C1", "atoms_Å": {"Si#1": "0.000 0.000 0.000", "O#2": "0.766 0.862 -1.328", "O#3": "-1.356 1.146 0.150", "O#4": "1.256 -1.278 0.019", "O#5": "-0.846 -0.845 -1.345", "O#6": "-0.887 -0.790 1.358", "O#7": "0.821 0.839 1.378", "O#8": "-3.652 0.847 -1.436", "O#9": "-3.153 3.133 -2.902"}, "largest_force_left_eV/Å": 0.01}, "electrons_in_r²SCAN": {"net_spin_μB": 2, "moments_in_the_atoms'_spheres_μB": {"O#3": 0.65, "O#6": 0.15, "O#8": 0.19, "O#9": 0.32}, "least_gap_within_one_spin_at_the_k_point_eV": 0.27, "energies_of_other_net_spins_above_it_unrelaxed_eV": {"0 μB, with every electron paired (opposed spins weren't tried, and may lie lower)": 0.52, "4 μB": 3.54}}, "top_of_the_host's_phonon_bands_in_r²SCAN": "864 cm⁻¹, from the force constants of a perfect cell of 144 sites. Those lack the long-range field of the longest longitudinal optical waves, which may lie higher, or in a gap. Without that field a gap among the optical bands can also close, and a mode in it then isn't listed.", "local_modes": "In r²SCAN none was found about Si#1, whose motion is shared among the host's own modes, or only weakly localised.", "light_atoms_in_r²SCAN": [{"atom": "Si#1", "neighbours_Å": {"O#2": 1.759, "O#3": 1.782, "O#4": 1.791, "O#5": 1.8, "O#6": 1.804, "O#7": 1.81}, "principal_axes": [{"axis": "-0.23 -0.04 0.97", "force_constant_eV/Å²": 30.4, "own_wavenumber_cm⁻¹": 544, "quartiles_cm⁻¹": [420, 540, 630]}, {"axis": "-0.92 -0.32 -0.23", "force_constant_eV/Å²": 22.8, "own_wavenumber_cm⁻¹": 471, "quartiles_cm⁻¹": [340, 420, 530]}, {"axis": "-0.32 0.95 -0.04", "force_constant_eV/Å²": 21.3, "own_wavenumber_cm⁻¹": 455, "quartiles_cm⁻¹": [370, 470, 480]}]}], "own_wavenumber_of_Si#1_along_its_stiffest_axis": {"by_method_cm⁻¹": {"r²SCAN": 544, "HSE06": 555, "RPBE": 514}, "methods'_range_as_%_of_their_mean": 7.5}, "bonds_by_method_Å": {"mean from Si#1 to O#2, O#3, O#4, O#5, O#6 and O#7": {"r²SCAN": 1.791, "HSE06": 1.792, "RPBE": 1.796}}, "host_crystal": {"primitive_cell_Å": ["0.0000 0.0000 2.8701", "4.4116 0.0000 0.0000", "0.0000 4.4116 0.0000"], "supercell_matrices": {"84 sites": [[3, -1, 0], [0, -2, -1], [-1, 1, -2]]}}, "run_times": ["r²SCAN relaxation, force constants and local modes, in VASP, in the small cell (83 atoms): 9,677 s on 16 vCPUs (Intel Xeon).", "HSE06 relaxation and displacements, in VASP, in the small cell (83 atoms): 8,225 s on 32 vCPUs (AMD EPYC).", "PBEsol relaxation and displacements, in VASP, in the small cell (83 atoms): 1,366 s on 16 vCPUs (Intel Xeon).", "RPBE relaxation and displacements, in VASP, in the small cell (83 atoms): 2,396 s on 16 vCPUs (AMD EPYC).", "r²SCAN single point at another spin, in VASP, in the small cell, 2 runs (83 atoms): 150 to 475 s each on 16 vCPUs (AMD EPYC, Intel Xeon)."]}